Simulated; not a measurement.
{"material": "amorphous Si₈₂La₁₃Al₅ oxynitride with 19% N", "family": "silicate, aluminate and oxynitride glasses", "design": {"Al": 5, "Mg": 0, "Sr": 0, "La": 13, "Y": 0, "Sc": 0, "Ta": 0, "Ti": 0, "nitrogen": 19}, "nominal_atomic_percent": {"Si": 29.88, "La": 4.74, "Al": 1.82, "O": 51.48, "N": 12.08}, "method": "One small cell of this glass, which a learned potential quenched from the melt. r²SCAN in the DFT code relaxed the atoms without spin, in a cell whose volume the potential had set, and HSE06 was run on the result. A gap lies between a cell's highest filled and lowest empty levels at Γ, so tail and defect states count. The formation energy is from the elements' crystals and O₂ and N₂ molecules, with no correction. The quench is many orders of magnitude faster than any real melt's, and the glass has no hydrogen or pores, so a deposited film may be denser or lighter. This composition may crystallise, unmix or lose nitrogen when it is really melted.", "check_against_measurements": "None of these values has been checked against measurements.", "atoms_in_the_cell": {"Al": 2, "La": 4, "N": 10, "O": 42, "Si": 24}, "shows_crystalline_order": false, "formation_energy_ev_per_atom": -2.602, "r2scan_gap_ev": 3.437, "hse06_gap_ev": 4.625, "relaxation": {"converged": true, "steps": 11, "energy_change_ev": -0.211, "largest_force_left_ev_per_angstrom": 0.034}, "structure_from_the_learned_potential": {"cubic_cell_side_angstrom": 10.445, "positions_angstrom": {"Al": [[5.637, 3.463, 9.181], [9.518, 6.563, 2.413]], "La": [[8.524, 5.69, 7.057], [10.378, 2.452, 1.979], [1.764, 7.607, 6.028], [4.439, 0.298, 7.485]], "N": [[1.347, 3.102, 3.824], [9.353, 3.009, 10.192], [6.151, 6.681, 1.136], [5.878, 9.284, 9.312], [6.136, 7.263, 6.967], [4.16, 8.979, 5.714], [5.951, 4.417, 7.549], [5.726, 10.126, 1.214], [1.904, 9.138, 4.174], [10.068, 0.193, 2.91]], "O": [[1.889, 10.124, 1.74], [9.801, 4.277, 5.293], [3.043, 1.036, 4.969], [8.911, 10.043, 5.373], [2.444, 2.182, 0.832], [8.768, 1.996, 4.257], [4.047, 6.294, 6.352], [2.097, 8.795, 8.126], [7.779, 9.264, 7.563], [7.931, 6.581, 3.253], [7.993, 8.725, 0.475], [6.471, 3.731, 4.947], [8.951, 6.327, 0.776], [10.208, 9.98, 7.692], [3.568, 10.437, 10.114], [7.472, 7.025, 9.11], [1.029, 0.295, 9.848], [10.28, 5.014, 2.833], [1.343, 4.303, 0.042], [4.518, 10.198, 3.385], [6.741, 2.093, 8.747], [7.262, 10.427, 3.418], [2.481, 3.087, 6.277], [0.042, 1.923, 6.283], [5.517, 7.05, 4.107], [2.052, 0.853, 7.574], [5.832, 2.042, 2.835], [4.753, 6.161, 9.115], [1.017, 3.014, 8.464], [4.01, 3.369, 4.096], [3.946, 7.878, 0.448], [3.697, 5.08, 0.788], [3.909, 3.25, 9.429], [5.848, 4.762, 2.806], [5.561, 1.824, 6.412], [0.126, 7.96, 2.55], [9.659, 7.699, 6.482], [6.689, 3.595, 0.156], [1.471, 5.745, 4.877], [7.892, 0.905, 0.212], [10.018, 5.172, 8.519], [8.102, 3.027, 6.677]], "Si": [[5.149, 5.905, 7.548], [2.886, 3.736, 0.147], [8.774, 0.33, 3.935], [6.749, 8.24, 8.243], [6.443, 3.147, 6.471], [0.078, 3.944, 9.431], [7.762, 2.462, 10.033], [2.243, 0.563, 0.461], [1.205, 10.089, 8.364], [3.355, 9.924, 4.481], [2.709, 2.633, 4.69], [1.379, 2.288, 7.118], [0.631, 4.59, 4.189], [9.289, 2.747, 5.597], [5.543, 3.435, 3.643], [7.055, 9.986, 0.172], [9.166, 9.228, 6.719], [5.835, 0.406, 2.756], [4.629, 6.366, 0.31], [7.653, 7.107, 0.33], [0.82, 9.407, 2.868], [5.02, 7.529, 5.596], [4.661, 9.31, 0.159], [6.392, 6.292, 2.874]]}}, "structure_relaxed_by_dft": {"cubic_cell_side_angstrom": 10.445, "positions_angstrom": {"Al": [[5.671, 3.459, 9.214], [9.554, 6.51, 2.351]], "La": [[8.569, 5.675, 6.974], [10.363, 2.259, 1.981], [1.777, 7.582, 5.986], [4.427, 0.234, 7.449]], "N": [[1.33, 3.05, 3.78], [9.39, 3.008, 10.214], [6.17, 6.67, 1.138], [5.914, 9.304, 9.351], [6.127, 7.327, 6.973], [4.158, 8.993, 5.623], [5.965, 4.436, 7.585], [5.807, 10.106, 1.254], [1.835, 9.156, 4.165], [9.898, 0.067, 2.962]], "O": [[1.716, 10.337, 1.797], [9.747, 4.232, 5.223], [3.043, 1.034, 4.971], [8.844, 10.022, 5.476], [2.435, 2.243, 0.809], [8.687, 1.932, 4.291], [4.083, 6.294, 6.324], [2.326, 8.93, 8.062], [7.876, 9.244, 7.712], [7.972, 6.551, 3.226], [8.047, 8.71, 0.461], [6.435, 3.729, 4.991], [8.955, 6.288, 0.73], [10.33, 9.939, 7.67], [3.61, 0.01, 10.242], [7.444, 6.977, 9.115], [1.104, 0.311, 9.824], [10.264, 4.943, 2.765], [1.369, 4.386, 10.423], [4.378, 10.229, 3.252], [6.762, 2.096, 8.743], [7.124, 10.355, 3.587], [2.451, 3.14, 6.224], [0.028, 1.925, 6.269], [5.572, 7.041, 4.111], [2.084, 0.942, 7.558], [5.847, 2.033, 2.87], [4.731, 6.206, 9.11], [0.984, 3.094, 8.407], [3.987, 3.375, 4.069], [3.953, 7.896, 0.48], [3.715, 5.095, 0.791], [3.931, 3.282, 9.427], [5.87, 4.746, 2.815], [5.525, 1.828, 6.453], [0.148, 7.917, 2.481], [9.703, 7.694, 6.471], [6.731, 3.592, 0.169], [1.358, 5.738, 4.851], [7.931, 0.925, 0.239], [9.961, 5.19, 8.521], [8.095, 3.027, 6.69]], "Si": [[5.163, 5.93, 7.553], [2.883, 3.781, 0.113], [8.658, 0.264, 4.027], [6.773, 8.232, 8.285], [6.43, 3.14, 6.516], [0.069, 3.976, 9.435], [7.797, 2.473, 10.026], [2.258, 0.617, 0.481], [1.323, 10.127, 8.339], [3.294, 9.933, 4.422], [2.693, 2.625, 4.669], [1.363, 2.339, 7.092], [0.603, 4.544, 4.124], [9.255, 2.719, 5.585], [5.538, 3.428, 3.668], [7.108, 9.989, 0.185], [9.21, 9.197, 6.788], [5.793, 0.396, 2.793], [4.636, 6.385, 0.32], [7.673, 7.097, 0.319], [0.723, 9.382, 2.876], [5.033, 7.55, 5.568], [4.71, 9.313, 0.214], [6.433, 6.268, 2.869]]}}, "run_times": ["a learned potential's quench at 7 K/ps in LAMMPS, 4 melts to a run, 4 runs (398 to 403 atoms): 3,097 to 4,918 s each on 4 vCPUs (AMD EPYC, Intel Xeon).", "a learned potential's quench of 6 small cells in LAMMPS (82 atoms): 295 s on 4 vCPUs (AMD EPYC).", "r²SCAN relaxation, 6 runs (77 to 82 atoms): 29 to 69 s each on 16 vCPUs (AMD EPYC, Intel Xeon).", "r²SCAN single point, 6 runs (77 to 82 atoms): 5 to 18 s each on 16 vCPUs (AMD EPYC, Intel Xeon).", "HSE06 single point, 6 runs (77 to 82 atoms): 13 to 22 s each on 16 vCPUs (AMD EPYC, Intel Xeon)."]}